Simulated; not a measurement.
{"series": "Single impacts of Ne at 25 eV on bare W(110), along the normal", "what_changes": "the aim", "about": "These values are gathered from the members' own records, and the series may have further members that aren't given here. A pair of members is compared in the methods that have both. The methods disagree on it if two put it in opposite orders, each by more than any stated margin, and it's otherwise too close to tell if one is within that margin. Signs are counted likewise. A percentage is null where the mean size is within the margin. Agreement between methods doesn't show that they're right.", "quantities": [{"quantity": "the share of its energy that the projectile takes away, in %", "methods_and_checks": ["Each value is from one trajectory of a neutral atom into a slab at rest, by Born–Oppenheimer dynamics in VASP in the functional that is named. In r²SCAN this method passed our check against measured scattering and trapping of noble gases on Pt and W, which doesn't test damage or sputtering. The periodic cells are small, which can change what leaves and the damage. Such cells were tested against much larger ones with Ar, on a learned potential. Where either cell lost an atom off its top, both lost as many in about 70%. The counts of broken bonds differed by 28% of their mean. Bonds are judged by distance."], "members": [{"member": "a point 0.1 Å from the highest W atom", "note": "In r²SCAN: The Ne is reflected, and keeps 17.33 eV (69.3% of its energy). Nothing else leaves within 153 fs. No bond is left broken or new.", "r²SCAN": 69.3}, {"member": "point 1 of an evenly scattered sequence", "note": "In r²SCAN: The Ne is reflected, and keeps 18.88 eV (75.5% of its energy). Nothing else leaves within 252 fs. No bond is left broken or new.", "r²SCAN": 75.5}]}, {"quantity": "the projectile's greatest depth beneath the host's highest atom, in Å", "methods_and_checks": ["Each value is from one trajectory of a neutral atom into a slab at rest, by Born–Oppenheimer dynamics in VASP in the functional that is named. In r²SCAN this method passed our check against measured scattering and trapping of noble gases on Pt and W, which doesn't test damage or sputtering."], "members": [{"member": "a point 0.1 Å from the highest W atom", "r²SCAN": -1.27}, {"member": "point 1 of an evenly scattered sequence", "r²SCAN": -0.91}]}, {"quantity": "the greatest kinetic energy of any of the slab's atoms, in eV", "methods_and_checks": ["Each value is from one trajectory of a neutral atom into a slab at rest, by Born–Oppenheimer dynamics in VASP in the functional that is named. In r²SCAN this method passed our check against measured scattering and trapping of noble gases on Pt and W, which doesn't test damage or sputtering."], "members": [{"member": "a point 0.1 Å from the highest W atom", "r²SCAN": 7.43}, {"member": "point 1 of an evenly scattered sequence", "r²SCAN": 4.53}]}, {"quantity": "the potential energy at the step with the greatest force on the projectile, in eV", "methods_and_checks": ["Single points in VASP on structures from one r²SCAN trajectory for each member, counted from the slab at rest and the projectile far away. All the methods share those structures, and what an impact leaves is partly chance, so their agreement doesn't make a jump between members a trend. No such energy has been checked against a measurement."], "members": [{"member": "a point 0.1 Å from the highest W atom", "r²SCAN": 22.86, "r²SCAN+rVV10": 22.62, "PBEsol": 22.15, "RPBE": 23.43}, {"member": "point 1 of an evenly scattered sequence", "r²SCAN": 17.43, "r²SCAN+rVV10": 17.29, "PBEsol": 16.89, "RPBE": 18.16}], "agreement": {"margin": 0.2, "all methods": {"on_each_member's_sign": {"agree": 2, "disagree": 0}, "on_each_pair's_order": {"agree": 1, "disagree": 0}}, "r²SCAN+rVV10 against r²SCAN": {"on_each_member's_sign": {"agree": 2, "disagree": 0}, "on_each_pair's_order": {"agree": 1, "disagree": 0}, "mean_difference": -0.19, "mean_absolute_difference_as_percent_of_the_mean_size": 0.9, "mean_absolute_difference_in_changes_between_members_as_percent_of_their_mean_size": 1.8}, "PBEsol against r²SCAN": {"on_each_member's_sign": {"agree": 2, "disagree": 0}, "on_each_pair's_order": {"agree": 1, "disagree": 0}, "mean_difference": -0.625, "mean_absolute_difference_as_percent_of_the_mean_size": 3.1, "mean_absolute_difference_in_changes_between_members_as_percent_of_their_mean_size": 3.1}, "RPBE against r²SCAN": {"on_each_member's_sign": {"agree": 2, "disagree": 0}, "on_each_pair's_order": {"agree": 1, "disagree": 0}, "mean_difference": 0.65, "mean_absolute_difference_as_percent_of_the_mean_size": 3.2, "mean_absolute_difference_in_changes_between_members_as_percent_of_their_mean_size": 2.9}}}]}